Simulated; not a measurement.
{"reaction": "Hf(CH3O)3Cp + SiF(OH)(OSiH3)2 → Hf(OSiF(OSiH3)2)(CH3O)3 + CpH", "site": "SiF(OH)(OSiH3)2 stands for a silanol beside a fluoride. The surface is silica.", "what": "Exchange. It breaks Hf–C and H–O, and makes Hf–O and H–C.", "abbreviations": {"CpH": "cyclopentadiene, C5H6", "Cp": "cyclopentadienyl, C5H5"}, "about": "In area-selective deposition, unwanted growth often starts at a few sites or flaws of the surface that should stay bare. This is one first reaction at such a site, of a precursor, a fragment of one, an inhibitor, a co-reactant or a by-product. The second reactant is a small molecule that stands for one site of a surface, and its other groups only cap the bonds that would go on into the solid. It's free in the gas, so it lacks the solid's stiffness, crowding and neighbouring sites, and a cap that bends round and binds can set a value or a trend. Each molecule is taken as a monomer, though some dimerise, as many of Al's do. The entropies and rates are those of two free molecules, so they don't give a chance of sticking to a surface. The reaction was listed by rule, so the same pair may react faster in another way, and its molecules may never have been made. A complex may be held by a cap, and needn't be the lowest. Formulas show which atoms were joined at the start, and no multiple bonds.", "method": {"program": "PySCF 2.15.1, in Gaussian basis sets with density fitting. Elements beyond Kr have scalar-relativistic core potentials, and lighter ones no relativity.", "search": "The learned potential OrbMol-v2 searched each molecule's shapes, conformers and spins. It sought the path from random guesses with the bonds half made, and by drawing the free molecules together, and followed each saddle down on both sides. Isomers of one complex are taken to interconvert freely.", "structures": "The lowest few forms of each molecule and the lowest path's saddles were relaxed in ωB97X-D3(BJ), in def2-TZVP with def2-SVP on C and H. So were that path's intermediates, and the reactants' complex and the deepest one where the potential binds them by over 34 kJ/mol, in one whole spin. That functional also gave the harmonic vibrations (by finite differences), the dipoles, the Mayer bond orders and the Hirshfeld charges, whose free atoms are spherical, spin-restricted Hartree–Fock ones.", "energies": "Single points on those structures in def2-TZVPD, with no counterpoise correction. ωB97M-V is the main method, and each molecule has the spin that is lowest in it. Open shells are unrestricted, and so is a singlet saddle, pair's complex or molecule with a partly filled d shell, where ωB97X-D3(BJ) finds that lower. Those states were tested for stability only in that functional, from which the others start. The d⁰ molecules of Cr, Ru and Os were tested too, unless a doubt says otherwise, but are taken as open shells only where all four functionals prefer that by 8 kJ/mol or more, since exact exchange favours it. Other singlet molecules are restricted and untested. r²SCAN has no exact exchange, and usually puts barriers too low. Spin–orbit coupling is left out, but for the levels of free O, OH and halogen atoms, which are from separate first-order PBE0 runs in our DFT code.", "thermal_terms": "Ideal gases at 1 bar, of rigid rotors with unscaled harmonic vibrations, each in one conformer. The entropy of modes under about 100 cm⁻¹ is damped by Grimme's formula. All the methods share these terms.", "rates": "Transition-state theory from the free reactants over each saddle, with Eckart's tunnelling. That is in series with their meeting, as hard spheres 5 Å across, and with the products' parting, by detailed balance with such a meeting (or for a single product, with its falling apart at kT/h). They're forward rates, in the limit of high pressure, with any complex in a steady state. An error of 10 kJ/mol changes one eightfold at 300 °C. The shared entropies' error can be tenfold too, and isn't in the spread."}, "known_errors": ["Against measurements on small molecules, ωB97M-V missed three of our five marks. Its reaction enthalpies are off by 7 kJ/mol on average (8%) in 27 cases with no transition metal, which passed, and by 20 (24%) in 14 with one, which missed. Its 16 rates of abstraction are off threefold on average, which passed. Its 12 other rates are off twentyfold, and their changes between like cases by 106%, which missed. The worst are its only two of transition metals: Ti(NMe2)4 with NH3 is ten million times too slow, for no known reason, and Fe(CO)4 with H2, which changes spin, 20,000 times too fast. Its 20 activation energies are off by 7 kJ/mol (42%), which missed. In that order CCSD(T), which lacks that Ti case, is off by 6%, 16%, elevenfold, eightfold and 21%. Four more cases have no calculated rate. Nearly all the rates are of silanes and germanes, and none is of Mo, W, Ru, Rh or Ir, nor of an exchange between centres, a silylation, an addition to an oxo or a transfer of O.", "In 47 random cases with a rate, most of them small, a separate search from other random starts gave one over ten times higher in 1 (2%), by 300,000 times, and over ten times lower in 2.", "DFT refines only the potential's lowest saddle for a stage, unless that fails. ", "No site's model was checked against a measurement on a surface. So a small difference between two sites may be chance."], "molecules": {"Hf(CH3O)3Cp": {"spin": "singlet", "reacting_bonds": ["Hf–C 2.51 Å, order 0.32; summed over that group's 5 donor atoms, 1.56"], "charges_e": ["Hf +0.73"], "dipole_D": 1.52, "symmetry_number": 1}, "SiF(OH)(OSiH3)2": {"spin": "singlet", "reacting_bonds": ["H–O 0.96 Å, order 0.93"], "dipole_D": 1.27, "symmetry_number": 1}, "Hf(OSiF(OSiH3)2)(CH3O)3": {"spin": "singlet", "reacting_bonds": ["Hf–O 1.99 Å, order 0.88"], "charges_e": ["Hf +0.86"], "dipole_D": 4.32, "symmetry_number": 1}, "CpH": {"spin": "singlet", "reacting_bonds": ["H–C 1.11 Å, order 0.92"], "dipole_D": 0.49, "symmetry_number": 2}}, "reaction_enthalpy_at_298_K_kJ_mol": {"ωB97M-V": -22.6, "PW6B95-D3(BJ)": -23.6, "PBE0-D3(BJ)": -18.1, "r²SCAN-D4": -21.8, "range": "5.5 kJ/mol, 26% of their mean size", "signs": "agree"}, "of_which_zero_point_kJ_mol": 2.2, "reaction_entropy_at_298_K_J_mol_K": -43.0, "ωB97M-V_reaction_free_energy_at_1_bar_kJ_mol": {"100 °C": -6.9, "200 °C": -3.1, "300 °C": 0.7, "400 °C": 4.4}, "paths": [{"whole_spin": "singlet", "tries": 224, "path": "The lowest found. A lower one may exist.", "stages": [{"saddle_between": "the reactants' complex and the products' complex, by descents on the potential, whose saddle is like this one", "imaginary_mode_cm-1": "1240i", "enthalpy_over_the_free_reactants_at_298_K_kJ_mol": {"ωB97M-V": 16.9, "PW6B95-D3(BJ)": 17.3, "PBE0-D3(BJ)": 14.1, "r²SCAN-D4": 3.5, "range": "13.8 kJ/mol, 107% of their mean size", "signs": "agree"}, "of_which_zero_point_kJ_mol": -4.2, "entropy_at_298_K_J_mol_K": -253.2, "parting": ["Hf–C 2.58 Å, order 0.34; summed over that group's 5 donor atoms, 0.66", "H–O 1.24 Å, order 0.37"], "forming": ["Hf–O 2.13 Å, order 0.56", "H–C 1.40 Å, order 0.48"], "charge_on_the_first_reactants_atoms_e": 0.09, "structure_Å": "Hf 0.00 0.00 0.00; C 2.59 -0.07 2.02; H 3.36 -0.69 1.54; H 2.98 0.96 2.12; H 2.41 -0.48 3.04; O 1.41 -0.08 1.28; C 0.21 -2.31 -2.31; H 1.16 -2.51 -2.84; H -0.15 -3.27 -1.90; H -0.54 -1.96 -3.05; O 0.40 -1.38 -1.29; C 1.53 1.71 -2.05; H 1.57 0.83 -2.71; H 2.50 1.82 -1.54; H 1.37 2.61 -2.68; O 0.48 1.59 -1.11; C -3.08 -0.33 1.96; H -3.75 0.18 2.65; C -1.86 -1.00 2.33; H -1.33 -0.87 3.27; C -1.43 -1.75 1.23; H -0.56 -2.41 1.22; C -2.43 -1.65 0.19; H -2.39 -2.15 -0.78; C -3.44 -0.82 0.65; H -4.33 -0.52 0.09; O -1.47 1.34 0.75; H -2.30 0.68 1.39; Si -1.90 2.79 0.12; F -3.22 3.24 0.88; O -0.79 3.92 0.38; Si 0.84 4.06 0.57; H 1.05 5.27 1.42; H 1.40 2.89 1.28; H 1.51 4.27 -0.72; O -2.29 2.63 -1.44; Si -2.01 1.49 -2.58; H -1.68 0.18 -1.96; H -0.94 1.89 -3.53; H -3.28 1.30 -3.33"}], "lowest_complexes_found": [{"what": "the reactants' complex", "enthalpy_over_the_free_reactants_at_298_K_kJ_mol": {"ωB97M-V": -69.9, "PW6B95-D3(BJ)": -66.3, "PBE0-D3(BJ)": -63.2, "r²SCAN-D4": -62.9, "range": "7.0 kJ/mol, 11% of their mean size", "signs": "agree"}, "entropy_at_298_K_J_mol_K": -267.5, "parting": ["Hf–C 2.48 Å, order 0.37; summed over that group's 5 donor atoms, 1.78", "H–O 0.99 Å, order 0.86"], "forming": ["Hf–O 3.55 Å, order 0.06", "H–C 3.28 Å, order 0.00"], "other_bonds_between_the_two": ["Hf–O 2.26 Å, order 0.31", "O–Si 1.92 Å, order 0.56"], "charge_on_the_first_reactants_atoms_e": 0.24}]}], "rates": {"°C": [100, 200, 300, 400], "log10_rate_constant_cm3_per_molecule_and_s": {"ωB97M-V": [-21.5, -20.9, -20.4, -20.0], "PW6B95-D3(BJ)": [-21.5, -20.9, -20.4, -20.0], "PBE0-D3(BJ)": [-21.1, -20.6, -20.1, -19.8], "r²SCAN-D4": [-19.7, -19.4, -19.2, -19.0], "range": [1.8, 1.5, 1.2, 1.0]}, "ωB97M-V_log10_chance_per_collision": [-11.8, -11.3, -10.8, -10.5], "ωB97M-V_limited_at_300_°C_by": "a saddle", "ωB97M-V_tunnelling_factor_at_the_highest_saddle": [2.7, 1.9, 1.6, 1.4]}, "run_times": ["search over shapes, conformers and spins, with the learned potential OrbMol-v2, 2 runs (26 to 29 atoms): 138 to 159 s each on 16 vCPUs (AMD EPYC).", "ωB97X-D3(BJ) relaxations and vibrations, and single points in four functionals, in PySCF (26 atoms): 2,390 s on 16 vCPUs (AMD EPYC).", "search over shapes, conformers and spins, with the learned potential OrbMol-v2, 2 runs (11 to 14 atoms): 20 to 97 s each on 4 vCPUs (AMD EPYC).", "ωB97X-D3(BJ) relaxations and vibrations, and single points in four functionals, in PySCF (14 atoms): 922 s on 8 vCPUs (AMD EPYC).", "ωB97X-D3(BJ) relaxations and vibrations, and single points in four functionals, in PySCF (29 atoms): 6,459 s on 32 vCPUs (AMD EPYC).", "ωB97X-D3(BJ) relaxations and vibrations, and single points in four functionals, in PySCF (11 atoms): 154 s on 4 vCPUs (AMD EPYC).", "search for a reaction's path, with the learned potential OrbMol-v2, 2 runs (40 atoms): 2,670 to 2,949 s each on 16 vCPUs (AMD EPYC).", "ωB97X-D3(BJ) saddle search and vibrations, and single points in four functionals, in PySCF (40 atoms): 11,376 s on 32 vCPUs (AMD EPYC).", "ωB97X-D3(BJ) relaxation of a complex, its vibrations, and single points in four functionals, in PySCF (40 atoms): 14,764 s on 32 vCPUs (Intel Xeon)."]}